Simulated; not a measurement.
{"series": "A film of wurtzite Al₀.₆₇Sc₀.₃₃N (0001), 8 cation planes thick, at the polar bulk's lattice, between Ta-ended TaN(111) electrodes, polarised upwards, with one N moved from the film's outermost layer into the electrode", "what_changes": "the defect's depth, from the bottom", "about": "These values are gathered from the members' own records, and the series may have further members that aren't given here. A pair of members is compared in the methods that have both. The methods disagree on it if two put it in opposite orders, each by more than any stated margin, and it's otherwise too close to tell if one is within that margin. Signs are counted likewise. A percentage is null where the mean size is within the margin. Agreement between methods doesn't show that they're right.", "quantities": [{"quantity": "the energy to make the defect, in eV", "methods_and_checks": ["Each is a shorted, periodic stack at 0 K, relaxed in r²SCAN+rVV10 in VASP from one domain, with interfaces that the learned potential PET-MAD proposed. The other methods are single points on that structure. The electrodes are strained onto the film, by amounts and in cells that can differ between members. An alloy is one ordered arrangement. A stack with an electrode of pure Fe, Co or Ni has collinear spin, and any other has no spin, even if it's magnetic. A defect can trade electrons with the electrodes, and a charged one is then a sheet of charge, which can cost more than a dilute one would. These energies have no measured values to be checked against. Faces of nearly the same energy can have very different barriers, and the search can miss a lower one. Between HfO₂, Hf₀.₅Zr₀.₅O₂ and ZrO₂ on one electrode, beyond the usual shift between those films, 30% of the barriers differed by over 0.25 eV (14% of their mean), and the worst by 2.5 eV, which can reverse the change on switching. So such a difference may come from the face that was found, and not from the film or electrode."], "members": [{"member": "at the bottom face", "note": "There is one in 55 Å², and the emptied site is -0.5 Å above the bottom cation plane and the atom is -3.7 Å above the bottom cation plane. It has doubts on a distorted electrode and a band edge that may pin a lower method.", "r²SCAN+rVV10": 1.16, "PBEsol": 1.05, "LDA": 0.92, "RPBE": 1.56}, {"member": "at the top face", "note": "There is one in 55 Å², and the emptied site is 16.7 Å above the bottom cation plane and the atom is 21.8 Å above the bottom cation plane. It has doubts on a distorted electrode, a band edge that may pin a lower method and large moves of the atoms near its defect.", "r²SCAN+rVV10": 1.93, "PBEsol": 1.63, "LDA": 1.54, "RPBE": 1.99}], "agreement": {"margin": 0.05, "all methods": {"on_each_member's_sign": {"agree": 2, "disagree": 0}, "on_each_pair's_order": {"agree": 1, "disagree": 0}}, "PBEsol against r²SCAN+rVV10": {"on_each_member's_sign": {"agree": 2, "disagree": 0}, "on_each_pair's_order": {"agree": 1, "disagree": 0}, "mean_difference": -0.205, "mean_absolute_difference_as_percent_of_the_mean_size": 13.3, "mean_absolute_difference_in_changes_between_members_as_percent_of_their_mean_size": 24.7}, "LDA against r²SCAN+rVV10": {"on_each_member's_sign": {"agree": 2, "disagree": 0}, "on_each_pair's_order": {"agree": 1, "disagree": 0}, "mean_difference": -0.315, "mean_absolute_difference_as_percent_of_the_mean_size": 20.4, "mean_absolute_difference_in_changes_between_members_as_percent_of_their_mean_size": 19.5}, "RPBE against r²SCAN+rVV10": {"on_each_member's_sign": {"agree": 2, "disagree": 0}, "on_each_pair's_order": {"agree": 1, "disagree": 0}, "mean_difference": 0.23, "mean_absolute_difference_as_percent_of_the_mean_size": 14.9, "mean_absolute_difference_in_changes_between_members_as_percent_of_their_mean_size": 44.2}}}]}